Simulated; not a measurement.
{"formula": "InHf5S8", "space_group": "C2/m", "property": "orbital make-up of the electronic states", "method": {"name": "r²SCAN, with Löwdin's projections of the states", "program": "our DFT code", "known_error": "In our tests on 61 crystals, our DFT code and VASP agreed within 0.05 eV on a centre and 1 point on a share nine times in ten, but another choice of orbitals often changes a share by 10 to 60% of itself, and typically moves a centre by 0.1 eV, or by 0.3 for an early metal's d and 0.7 for a metal's p."}, "notes": ["Our DFT code projects the states on free atoms' orbitals, made orthogonal by Löwdin's method, and our own script averages over energy, so counts and shares are approximate.", "A shell's centre is the mean energy of the middle 80% of its filled states, over all its element's atoms, and its marks are the means around their 10% and 90% points. Its count includes its share of the bonds, so a formally empty shell has one too.", "Energies are from the Fermi level, and states are counted down to −17 eV. A shell may have gaps between its marks, so its centre is a mean and needn't be a level. Weight in a distant band can pull a mark far out, and the centre too.", "Densities of states are of both spins, and are converged to about 5%, except beside narrow peaks and in dips. Those at the Fermi level are averaged over about 0.1 eV, so beside a steep edge they take in its tail.", "The rest of the states lies in shells that aren't named, such as most elements' outer s, or in no orbital, as between the atoms. Most metals' empty p shells aren't projected on, so their neighbours' counts and shares take in part of that weight.", "These states are calculated without spin–orbit coupling, which would split Hf 5d and In 5p."], "values": {"filled_shells": {"In 5s": {"electrons_per_atom": 1.8, "centre_eV": -4.42, "lower_mark_eV": -6.7, "upper_mark_eV": -2.9}, "In 5p": {"electrons_per_atom": 0.9, "centre_eV": null, "lower_mark_eV": null, "upper_mark_eV": -0.3}, "Hf 5d": {"electrons_per_atom": 2.9, "centre_eV": null, "lower_mark_eV": null, "upper_mark_eV": -0.4}, "S 3p": {"electrons_per_atom": 4.6, "centre_eV": -4.64, "lower_mark_eV": -6.6, "upper_mark_eV": -3.0}}, "states_at_the_fermi_level_per_eV_per_atom": 0.51, "mean_states_per_eV_per_atom_in_ranges_from_the_fermi_level": {"−1.5 to 0 eV": 0.24, "−0.3 to 0 eV": 0.39, "0 to 0.3 eV": 0.41, "0 to 1.5 eV": 0.49}, "shares_at_the_fermi_level_percent": {"Hf 5d": 74, "S 3p": 12, "In 5p": 6, "the rest": 7}, "states_at_the_fermi_level_per_eV_per_atom_of_its_element": {"In 5s": 0.033, "In 5p": 0.44, "Hf 5d": 1.06, "S 3p": 0.11}}, "structure": {"cell": {"a": 18.459, "b": 3.556, "c": 9.414, "beta": 104.28}, "sites": [["In", "2a", 0, 0, 0], ["Hf", "2d", 0, 0.5, 0.5], ["Hf", "4i", 0.1679, 0, 0.4931], ["Hf", "4i", 0.2063, 0, 0.8493], ["S", "4i", 0.0766, 0, 0.6638], ["S", "4i", 0.2581, 0, 0.3256], ["S", "4i", 0.3391, 0, 0.0024], ["S", "4i", 0.4105, 0, 0.6677]], "relaxed_in": "r²SCAN", "starting_structure": "a guess, made by putting other elements into another crystal's structure, and relaxing or resizing it with learned potentials"}, "ground_state": {"method": "r²SCAN", "program": "our DFT code", "energy_above_hull_meV_per_atom": 67, "magnetic_order": "none"}, "notes_on_the_results": {"notes": ["Part of In 5p lies far down, among the s bands, which pull its lower mark down to −12.9 eV, and can pull its centre too, which comes out at −4.76 eV, so neither is given as a value.", "Part of Hf 5d lies far down, among the s bands, which pull its lower mark down to −11.8 eV, and can pull its centre too, which comes out at −4.42 eV, so neither is given as a value.", "Within 1.5 eV of the Fermi level the density of states, per eV and atom and averaged over about 0.1 eV, is highest (0.73) at +0.90 eV. Unaveraged, it is under 0.002, as in a gap or a very light band, from about −2.12 to −1.17 eV."]}, "run_times": {"this_property": ["Our DFT code, r²SCAN single point with density of states (14 atoms, 400 k-points, 2,888-point k-mesh for the density of states): 1.8 min on 16 vCPUs (AMD EPYC)."]}}